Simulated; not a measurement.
{"material": "amorphous Si₉₄Al₆ oxide", "family": "silicate, aluminate and oxynitride glasses", "design": {"Al": 6, "Mg": 0, "Sr": 0, "La": 0, "Y": 0, "Sc": 0, "Ta": 0, "Ti": 0, "nitrogen": 0}, "nominal_atomic_percent": {"Si": 31.65, "Al": 2.02, "O": 66.33}, "method": "One small cell of this glass, which a learned potential quenched from the melt. r²SCAN in the DFT code relaxed the atoms without spin, in a cell whose volume the potential had set, and HSE06 was run on the result. A gap lies between a cell's highest filled and lowest empty levels at Γ, so tail and defect states count. The formation energy is from the elements' crystals and O₂ and N₂ molecules, with no correction. The quench is many orders of magnitude faster than any real melt's, and the glass has no hydrogen or pores, so a deposited film may be denser or lighter. This composition may crystallise or unmix when it is really melted.", "check_against_measurements": "None of these values has been checked against measurements.", "atoms_in_the_cell": {"Al": 2, "O": 53, "Si": 25}, "shows_crystalline_order": false, "formation_energy_ev_per_atom": -2.902, "r2scan_gap_ev": 4.587, "hse06_gap_ev": 5.695, "relaxation": {"converged": true, "steps": 7, "energy_change_ev": -0.065, "largest_force_left_ev_per_angstrom": 0.059}, "structure_from_the_learned_potential": {"cubic_cell_side_angstrom": 10.66, "positions_angstrom": {"Al": [[6.588, 2.634, 3.837], [1.846, 0.417, 2.615]], "O": [[8.872, 9.45, 1.634], [1.355, 5.787, 4.042], [1.518, 4.451, 1.842], [1.315, 0.231, 8.854], [5.394, 0.138, 0.189], [4.254, 8.741, 1.403], [3.715, 4.986, 2.908], [7.527, 8.681, 8.499], [6.127, 0.262, 8.289], [8.261, 4.111, 6.319], [9.384, 1.675, 6.069], [0.305, 2.807, 0.343], [8.782, 4.148, 10.591], [10.62, 3.88, 5.252], [7.66, 10.233, 6.262], [2.898, 1.32, 3.763], [3.833, 6.878, 10.287], [4.904, 4.577, 0.399], [7.516, 6.482, 7.129], [4.581, 2.129, 9.392], [1.613, 9.632, 3.551], [9.855, 10.087, 4.81], [5.915, 6.111, 2.285], [3.727, 10.203, 8.903], [9.568, 6.202, 5.379], [9.872, 10.328, 7.539], [2.334, 6.955, 1.809], [7.017, 5.772, 4.67], [5.574, 8.718, 6.822], [9.193, 6.661, 1.213], [4.541, 4.761, 8.726], [9.669, 1.9, 9.04], [4.206, 10.097, 5.143], [10.29, 7.964, 3.249], [2.089, 8.784, 10.485], [0.237, 0.559, 1.946], [8.951, 6.523, 9.303], [0.793, 8.321, 5.627], [8.738, 1.494, 0.819], [5.358, 7.803, 4.318], [1.273, 6.044, 6.585], [8.259, 2.865, 4.068], [7.69, 7.772, 3.087], [0.394, 5.38, 10.356], [2.537, 3.744, 10.134], [2.976, 0.383, 1.263], [5.888, 3.446, 2.522], [5.134, 0.178, 2.799], [9.939, 10.241, 10.209], [6.395, 6.53, 9.565], [1.926, 8.384, 7.983], [3.348, 7.655, 5.935], [5.428, 1.794, 4.756]], "Si": [[9.041, 7.954, 2.241], [3.085, 7.869, 0.707], [6.474, 6.898, 3.615], [0.385, 5.468, 5.318], [2.239, 9.564, 9.054], [2.211, 5.604, 2.704], [1.205, 4.114, 0.32], [4.608, 8.585, 5.527], [0.333, 9.031, 4.265], [4.066, 3.579, 9.755], [6.727, 9.655, 7.459], [4.94, 0.514, 9.351], [9.17, 3.104, 5.389], [4.419, 10.373, 1.423], [9.436, 2.621, 10.515], [1.858, 7.596, 6.568], [7.62, 7.079, 8.613], [8.104, 5.672, 5.881], [5.095, 4.749, 2.123], [4.346, 0.731, 4.152], [10.349, 0.397, 8.89], [9.643, 0.105, 1.072], [9.202, 0.075, 6.129], [4.982, 5.884, 9.843], [9.46, 5.684, 10.582]]}}, "structure_relaxed_by_dft": {"cubic_cell_side_angstrom": 10.66, "positions_angstrom": {"Al": [[6.611, 2.586, 3.81], [1.851, 0.437, 2.615]], "O": [[8.825, 9.479, 1.635], [1.364, 5.794, 4.053], [1.501, 4.439, 1.875], [1.306, 0.211, 8.887], [5.406, 0.125, 0.183], [4.249, 8.743, 1.396], [3.722, 4.971, 2.913], [7.501, 8.687, 8.497], [6.107, 0.265, 8.283], [8.262, 4.113, 6.294], [9.375, 1.687, 6.092], [0.303, 2.819, 0.348], [8.789, 4.165, 10.579], [10.634, 3.869, 5.249], [7.658, 10.249, 6.272], [2.928, 1.346, 3.736], [3.851, 6.856, 10.31], [4.918, 4.565, 0.397], [7.53, 6.489, 7.11], [4.546, 2.114, 9.418], [1.629, 9.657, 3.57], [9.865, 10.117, 4.814], [5.929, 6.1, 2.283], [3.723, 10.177, 8.906], [9.58, 6.183, 5.37], [9.872, 10.326, 7.55], [2.347, 6.947, 1.824], [7.026, 5.786, 4.658], [5.571, 8.718, 6.799], [9.187, 6.683, 1.214], [4.522, 4.742, 8.746], [9.68, 1.901, 9.054], [4.188, 10.097, 5.118], [10.288, 8.011, 3.231], [2.085, 8.75, 10.482], [0.225, 0.549, 1.958], [8.949, 6.538, 9.304], [0.772, 8.311, 5.622], [8.738, 1.519, 0.827], [5.348, 7.81, 4.296], [1.289, 6.037, 6.592], [8.278, 2.846, 4.052], [7.682, 7.795, 3.094], [0.397, 5.399, 10.386], [2.543, 3.749, 10.181], [2.973, 0.37, 1.251], [5.888, 3.426, 2.52], [5.145, 0.166, 2.789], [9.92, 10.242, 10.223], [6.381, 6.513, 9.527], [1.935, 8.384, 7.965], [3.34, 7.656, 5.907], [5.467, 1.757, 4.752]], "Si": [[9.028, 7.987, 2.235], [3.093, 7.859, 0.714], [6.475, 6.903, 3.604], [0.398, 5.458, 5.328], [2.23, 9.55, 9.059], [2.225, 5.596, 2.716], [1.198, 4.125, 0.345], [4.595, 8.596, 5.502], [0.34, 9.062, 4.261], [4.06, 3.57, 9.78], [6.709, 9.664, 7.446], [4.925, 0.494, 9.356], [9.176, 3.102, 5.381], [4.421, 10.375, 1.419], [9.435, 2.631, 10.52], [1.855, 7.596, 6.55], [7.613, 7.083, 8.598], [8.114, 5.667, 5.862], [5.104, 4.73, 2.129], [4.354, 0.735, 4.135], [10.345, 0.393, 8.906], [9.634, 0.118, 1.079], [9.205, 0.084, 6.14], [4.982, 5.863, 9.84], [9.464, 5.704, 10.589]]}}, "run_times": ["a learned potential's quench at 7 K/ps in LAMMPS, 4 melts to a run, 4 runs (401 atoms): 5,141 to 5,272 s each on 4 vCPUs (AMD EPYC).", "a learned potential's quench of 6 small cells in LAMMPS (80 atoms): 263 s on 4 vCPUs (AMD EPYC).", "r²SCAN relaxation, 6 runs (80 atoms): 21 to 58 s each on 16 vCPUs (AMD EPYC, Intel Xeon).", "r²SCAN single point, 6 runs (80 atoms): 6 to 12 s each on 16 vCPUs (AMD EPYC).", "HSE06 single point, 6 runs (80 atoms): 15 to 22 s each on 16 vCPUs (AMD EPYC)."]}